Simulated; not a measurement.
{"material": "Cmcm HfGe₂(001) on P-3m1 AgScSe₂(10-14)", "family": "metals on semiconductors and insulators", "design": {"substrate": "AgScSe2", "film": "HfGe2", "fit": 1}, "method": "One abrupt interface between two stoichiometric slabs in vacuum, at 0 K, with the film strained to the substrate. Indices are on the axes of each space group's standard setting. Each crystal was relaxed beforehand in r²SCAN+rVV10 in VASP. The learned potential PET-MAD ranked its faces and endings, and with D3 chose the arrangement, and but for magnetic metals and some other magnets set the film's thinning and inner displacements and each slab's far face, which DFT holds as they are. r²SCAN+rVV10 in our DFT code (PAW, 480 eV, dipole correction) relaxed up to 6 Å on each side of the interface, and the same atoms of each slab alone, for up to three pairs of endings. The values are those of the pair with the highest work of separation less the cost of its two cuts, which is the potential's less what the bare slabs gain in DFT. Band edges are those of the unstrained bulk crystals in HSE06, plus any spin–orbit shift from r²SCAN in VASP, lined up by the atoms' potentials in each slab's middle, and followed to the interface along any field there.", "check_against_measurements": {"summary": "The barriers were compared with published measurements on 249 pairs, whatever face was measured and with a pair's two barriers related by its measured gap, and were 0.45 eV off for electrons and 0.53 for holes (root mean square), with the largest misses on wide gaps. Their differences between two substrates under one metal beat predicting none, though for electrons only narrowly without the gaps of over 5 eV, but those between two metals on one substrate didn't: they were 0.44 eV off against 0.38, though 70% of those measured at 0.2 eV or more had the right sign. The works were compared with those of 62 pairs, mostly from liquid drops on ceramics or glass and then raised by 28% (the median by which the solid metals' calculated surface energies exceed their liquids' measured surface tensions), and were 0.76 J/m² too high on average, most of all on nitrides, SiC and diamond, and their differences were worse than predicting none (1.04 against 0.54 J/m²). The dipole is unchecked. Where two metals' barriers were calculated to differ by 0.65 eV or more, the measured difference was typically a third of that, so a ranking of metals is the calculation's, and may not hold in real contacts. The 25 electron barriers that were calculated at 0.6 eV or less, with 1.5 eV or more for holes, were 0.5 eV too low on average. About a fifth of the library was added after this comparison: most of its magnets, ordered alloys and semimetals, every crystal of over 24 atoms, and those with Pr, Nd or a noble gas. Eleven electron barriers with those metals, seven of them Cr's, were then 0.77 eV off, or 0.43 without Cr on BN, which was 2.2 eV too low. Three more were stopped unfinished.", "properties": {"electron barrier": {"bar": "missed, with an error in a change of substrate of 0.63 eV, against a bar of 0.40 and 1.31 for predicting no change", "least_change_taken_as_resolved": "0.65 eV"}, "hole barrier": {"bar": "missed, with an error in a change of substrate of 0.80 eV, against a bar of 0.40 and 1.71 for predicting no change", "least_change_taken_as_resolved": "0.8 eV"}}, "failed": {"a barrier's change between two metals on one substrate": "an error of 0.44 eV, against a bar of 0.40 and 0.38 for predicting no change", "work of separation": "an error in a change of 1.04 J/m², against a bar of 0.45 and 0.54 for predicting no change"}}, "known_limit": "Against measurements of liquid metals on crystals with a gap, this method's works of separation did worse than predicting no change. They are those of ideal, clean faces, and can be many times the measured ones, above all on diamond, SiC and nitrides.", "warnings": ["Nothing tests how far the two crystals would react in time, or whether this interface could be grown. Other faces, endings or oxygen contents can give very different values."], "caution": "Some of these results are doubtful; see the notes after them.", "substrate": {"formula": "AgScSe2", "space_group": "P-3m1", "lattice_lengths_A": [3.885, 3.885, 6.591], "face": "(10-14)", "cells_in_the_ending": 1, "outer_planes_before_relaxing": "Se, AgSc at 0.9 Å, Se₂ at 1.6 Å, AgSc at 2.4 Å (the cut goes through a plane of Se₂, and leaves it partly filled, with Se)", "on_the_relaxed_bare_face": "each element's outermost atom lies at a depth of 0.0 Å for Se, 1.0 Å for Sc and 1.1 Å for Ag", "hse06_gap_eV": 1.35, "r2scan_rvv10_gap_without_spin_orbit_coupling_eV": 0.91, "spin_orbit_coupling_included": true, "bare_ionisation_energy_eV": 5.21, "bare_electron_affinity_eV": 3.86}, "film": {"formula": "HfGe2", "space_group": "Cmcm", "lattice_lengths_A": [3.78, 14.938, 3.733], "face": "(001)", "cells_in_the_ending": 1, "outer_planes_before_relaxing": "HfGe₂, HfGe₂ at 1.9 Å", "on_the_relaxed_bare_face": "each element's outermost atom lies at a depth of 0.0 Å for Ge and 0.3 Å for Hf", "note": "The lattice lengths are the unstrained crystal's, and the bare levels the strained film's.", "bare_work_function_eV": 4.34}, "fit": "2 cells of HfGe₂(001) on 1 of AgScSe₂(10-14), with [100] along [1-210], in 58.2 Å² and 102 atoms; the film is strained by +2.8% and +0.3% in the plane and −1.0% along its normal", "values": {"electron_barrier_eV": 0.65, "hole_barrier_eV": 0.7, "work_of_separation_J_per_m2": 1.41, "shortest_distance_across_A": 2.41, "interface_dipole_eV": -0.18}, "standard_errors": {}, "definitions": {"electron_barrier_eV": "The substrate's conduction edge less the Fermi level.", "hole_barrier_eV": "The Fermi level less the substrate's valence edge.", "work_of_separation_J_per_m2": "The energy to part the interface into two relaxed slabs, with the film still strained.", "shortest_distance_across_A": "The shortest distance between an atom of the substrate and one of the film.", "interface_dipole_eV": "How far joining raises the film's levels against the substrate's, from where a common vacuum level puts them."}, "search": ["the learned potential PET-MAD, with D3's dispersion, relaxed 32 placings, and has a work of separation of 1.53 J/m² for this one", "AgScSe₂ ends, before relaxing and in one cell of its face, in Se, AgSc at 0.9 Å, Se₂ at 1.6 Å, AgSc at 2.4 Å (the cut goes through a plane of Se₂, and leaves it partly filled, with Se)", "HfGe₂ ends, before relaxing and in one cell of its face, in HfGe₂, HfGe₂ at 1.9 Å"], "other_endings": [], "bonding": "shortest distance across 2.41 Å (Ge–Se, the film's atom first); contacts within 1.17 times their covalent radii and 0.7 Å of both atoms' shortest: Ge–Se 1.7 per nm² at 2.41 Å, Ge–Ag 8.6 per nm² at 2.63–2.80 Å, Ge–Sc 1.7 per nm² at 2.66 Å, Hf–Se 3.4 per nm² at 2.75–2.80 Å, Hf–Ag 3.4 per nm² at 3.19–3.29 Å", "structure": {"cell_A": [[3.885, 0.0, 0.0], [0.0, 14.986, 0.0], [0.0, 0.0, 48.0]], "symbols": "Se Ag Sc Se Se Ag Sc Se Se Ag Sc Se Se Ag Sc Se Se Ag Sc Se Se Ag Sc Se Se Ag Sc Se Se Ag Sc Se Se Ag Sc Se Se Ag Sc Se Se Ag Sc Se Se Ag Sc Se Se Ag Sc Se Se Ag Sc Se Se Ag Sc Se Hf Ge Ge Hf Ge Ge Hf Ge Ge Hf Ge Ge Hf Ge Ge Hf Ge Ge Hf Ge Ge Hf Ge Ge Hf Ge Ge Hf Ge Ge Hf Ge Ge Hf Ge Ge Hf Ge Ge Hf Ge Ge", "substrate_atoms": 60, "positions_from_the_learned_potential_A": [[1.94, 11.6, 6.54], [0.01, 2.42, 7.65], [0.0, 10.14, 7.57], [3.88, 14.81, 7.9], [1.94, 8.29, 8.15], [1.94, 5.84, 9.01], [1.94, 13.13, 8.68], [1.94, 3.06, 9.33], [0.0, 11.53, 9.8], [3.88, 8.64, 10.23], [3.88, 1.13, 10.3], [3.88, 5.88, 10.99], [1.94, 14.54, 11.15], [1.94, 11.71, 11.82], [1.94, 4.23, 11.84], [1.94, 8.93, 12.38], [0.0, 2.54, 12.67], [-0.0, 14.74, 13.27], [0.0, 7.25, 13.27], [3.89, 11.95, 13.86], [1.94, 5.56, 14.15], [1.94, 2.78, 14.75], [1.94, 10.27, 14.75], [1.94, 14.97, 15.34], [0.0, 8.59, 15.63], [-0.0, 5.8, 16.23], [-0.0, 13.29, 16.23], [3.89, 3.01, 16.82], [1.94, 11.61, 17.11], [1.94, 8.82, 17.71], [1.94, 1.33, 17.71], [1.94, 6.03, 18.3], [0.0, 14.63, 18.59], [-0.0, 11.84, 19.19], [-0.0, 4.35, 19.19], [3.89, 9.05, 19.78], [1.94, 2.66, 20.07], [1.94, 14.86, 20.67], [1.94, 7.37, 20.67], [1.94, 12.08, 21.26], [0.0, 5.69, 21.55], [-0.0, 2.9, 22.15], [-0.0, 10.39, 22.15], [3.89, 0.11, 22.74], [1.94, 8.71, 23.03], [1.96, 5.85, 23.51], [1.95, 13.35, 23.64], [1.96, 2.97, 24.21], [0.02, 11.76, 24.51], [3.77, 9.11, 25.04], [0.02, 1.31, 25.2], [0.05, 6.26, 25.44], [1.96, 14.64, 26.14], [2.02, 12.37, 27.87], [1.99, 4.49, 26.33], [2.02, 9.64, 27.35], [0.05, 2.94, 27.46], [0.07, 14.45, 28.53], [0.08, 7.8, 27.69], [2.02, 6.08, 28.36], [0.07, 2.68, 41.09], [0.07, 8.16, 41.46], [2.02, 4.87, 41.32], [2.01, 7.12, 39.52], [2.01, 2.01, 39.33], [0.08, 4.96, 39.56], [0.07, 2.8, 37.53], [0.07, 7.71, 37.55], [2.01, 4.94, 37.59], [2.01, 7.07, 35.71], [2.01, 2.06, 35.71], [0.07, 4.94, 35.71], [0.07, 2.75, 33.87], [0.07, 7.83, 33.88], [2.02, 4.89, 33.89], [2.02, 7.08, 32.13], [2.01, 1.99, 32.05], [0.07, 4.93, 31.95], [0.07, 2.56, 30.17], [0.08, 7.99, 30.32], [2.01, 4.66, 30.3], [2.02, 10.18, 41.09], [2.02, 0.67, 41.46], [0.08, 12.36, 41.32], [0.07, 14.62, 39.52], [0.07, 9.5, 39.33], [2.02, 12.45, 39.56], [2.01, 10.29, 37.53], [2.01, 0.22, 37.55], [0.07, 12.43, 37.59], [0.07, 14.56, 35.71], [0.07, 9.56, 35.71], [2.01, 12.43, 35.71], [2.01, 10.29, 33.89], [2.01, 0.21, 33.84], [0.07, 12.43, 33.78], [0.07, 14.55, 31.87], [0.07, 9.69, 32.07], [2.02, 12.4, 31.77], [2.02, 10.04, 30.12], [2.01, 0.57, 29.98], [0.08, 12.19, 29.91]], "relaxed_positions_A": [[1.94, 11.6, 6.54], [0.01, 2.42, 7.65], [0.0, 10.14, 7.57], [3.88, 14.81, 7.9], [1.94, 8.29, 8.15], [1.94, 5.84, 9.01], [1.94, 13.13, 8.68], [1.94, 3.06, 9.33], [0.0, 11.53, 9.8], [3.88, 8.64, 10.23], [3.88, 1.13, 10.3], [3.88, 5.88, 10.99], [1.94, 14.54, 11.15], [1.94, 11.71, 11.82], [1.94, 4.23, 11.84], [1.94, 8.93, 12.38], [0.0, 2.54, 12.67], [0.0, 14.74, 13.27], [0.0, 7.25, 13.27], [3.89, 11.95, 13.86], [1.94, 5.56, 14.15], [1.94, 2.78, 14.75], [1.94, 10.27, 14.75], [1.94, 14.97, 15.34], [0.0, 8.59, 15.63], [0.0, 5.8, 16.23], [0.0, 13.29, 16.23], [3.89, 3.01, 16.82], [1.94, 11.61, 17.11], [1.94, 8.82, 17.71], [1.94, 1.33, 17.71], [1.94, 6.03, 18.3], [0.0, 14.63, 18.59], [0.0, 11.84, 19.19], [0.0, 4.35, 19.19], [3.89, 9.05, 19.78], [1.94, 2.66, 20.07], [1.94, 14.86, 20.67], [1.94, 7.37, 20.67], [1.94, 12.08, 21.26], [0.0, 5.69, 21.55], [0.0, 2.9, 22.15], [0.0, 10.39, 22.15], [3.89, 0.11, 22.74], [1.94, 8.71, 23.03], [1.96, 5.86, 23.51], [1.95, 13.34, 23.64], [1.96, 2.95, 24.18], [0.01, 11.75, 24.51], [3.81, 9.12, 25.04], [0.01, 1.3, 25.19], [0.04, 6.26, 25.42], [1.95, 14.62, 26.14], [2.02, 12.39, 27.91], [1.98, 4.47, 26.31], [2.01, 9.62, 27.33], [0.04, 2.94, 27.45], [0.08, 14.44, 28.57], [0.07, 7.8, 27.66], [2.01, 6.08, 28.34], [0.07, 2.71, 41.08], [0.08, 8.19, 41.44], [2.02, 4.9, 41.31], [2.01, 7.15, 39.5], [2.02, 2.04, 39.31], [0.08, 4.99, 39.55], [0.07, 2.82, 37.52], [0.07, 7.74, 37.54], [2.01, 4.96, 37.57], [2.01, 7.1, 35.7], [2.02, 2.09, 35.7], [0.07, 4.96, 35.7], [0.07, 2.76, 33.86], [0.07, 7.84, 33.87], [2.01, 4.92, 33.88], [2.01, 7.11, 32.1], [2.01, 2.01, 32.04], [0.07, 4.98, 31.94], [0.07, 2.59, 30.18], [0.07, 7.99, 30.31], [2.01, 4.66, 30.29], [2.02, 10.2, 41.08], [2.02, 0.7, 41.44], [0.08, 12.39, 41.31], [0.07, 14.64, 39.5], [0.07, 9.53, 39.31], [2.02, 12.48, 39.55], [2.02, 10.32, 37.52], [2.01, 0.24, 37.54], [0.07, 12.45, 37.57], [0.07, 14.59, 35.7], [0.07, 9.58, 35.7], [2.02, 12.46, 35.7], [2.02, 10.32, 33.86], [2.01, 0.24, 33.81], [0.07, 12.46, 33.76], [0.07, 14.56, 31.85], [0.07, 9.69, 32.06], [2.02, 12.43, 31.8], [2.02, 10.07, 30.1], [2.01, 0.6, 29.98], [0.07, 12.18, 29.92]], "largest_force_eV_per_A": 0.014}, "notes_on_the_results": {"warnings": ["AgScSe₂'s bare levels, and so the dipole, are those of its partly filled plane, and may be far from a real surface's. So may the line-up, where the crystals hardly bond.", "The joined cell has rearranged, moving an atom of Ag in AgScSe₂ by 1.4 Å, and another search could end elsewhere.", "The crystals have begun to react or mix, and the values include that. These atoms have lost at least half of their shortest bonds to their own crystal, and are bonded to the other: 1 Ag of AgScSe₂ (from Se to Ge)."]}, "run_times": ["structure search with the learned potential PET-MAD and D3 (102 atoms): 159 s on 16 vCPUs (AMD EPYC).", "r²SCAN+rVV10 potentials and edges of a bulk crystal in our DFT code (4 atoms): 3 s on 16 vCPUs (AMD EPYC).", "HSE06 band edges of a bulk crystal in our DFT code (4 atoms): 14 s on 16 vCPUs (AMD EPYC).", "r²SCAN+rVV10 relaxation of a slab in our DFT code, 3 runs (42 to 102 atoms): 63 to 417 s each on 16 vCPUs (AMD EPYC, Intel Xeon).", "r²SCAN+rVV10 single point of a slab in our DFT code, 3 runs (42 to 102 atoms): 51 to 294 s each on 16 vCPUs (Intel Xeon)."]}